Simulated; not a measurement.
{"material": "P-3m1 SbTe(0001) on I4/mcm TlInSe₂(110)", "family": "junctions of semiconductors and insulators", "design": {"substrate": "TlInSe2", "film": "SbTe", "fit": 1}, "method": "Our DFT code. r²SCAN+rVV10 with PAW at 480 eV and a dipole correction, on two stoichiometric slabs that meet at one interface, in vacuum. A metal's slab is about 12 Å thick, and another's about 18 to 22 Å, or less in the densest crystals. The learned potential PET-MAD, with D3, thins the strained film, relaxes each slab's far face, and searches the placings of a few stored endings. It moves a magnetic metal, and some other magnets, only as a whole, and those thin as a usual metal does. For up to three pairs of endings, DFT then relaxes up to 6 Å on each side of the interface, with the rest of the film rigid, and the same atoms of each slab alone. The values are those of the pair with the highest work of separation less the cost of its two cuts, which is the potential's less what the bare slabs gain in DFT. Band edges are the unstrained bulk crystals' in HSE06, plus spin–orbit shifts from r²SCAN in VASP where an element is as heavy as Cu (in a magnet, only with Se, Br, Te or I). They are lined up by the atoms' potentials in each slab's middle, and followed to the interface along any field there. Where a metal's carriers enter r²SCAN's own bands, they are read just behind the relaxed atoms. The crystals were relaxed once beforehand in VASP's r²SCAN+rVV10, and PET-MAD ranked their faces.", "check_against_measurements": {"summary": "The valence offsets were compared with published measurements on 103 pairs, whatever face was measured, and the conduction offsets on 40, many of them derived from measured gaps. They were 0.91 and 0.93 eV off (root mean square). Half of the valence offsets were within 0.38 eV, but 19 missed by over 1 eV, and the worst by 3.9 eV. Sorted afterwards, those with a face that is said to be made neutral by a partly filled plane, or with a warning of a field, did no better than predicting no change, and those with a gap of over 6 eV were about 1.2 eV off. The work and the dipole are unchecked. About a fifth of the library was added after this comparison: most of its magnets, ordered alloys and semimetals, every crystal of over 24 atoms, and those with Pr, Nd or a noble gas.", "properties": {"valence offset": {"bar": "missed, with a mean error in a change of 0.92 eV, against a bar of 0.35 and 1.76 for predicting no change", "least_change_taken_as_resolved": "0.95 eV"}, "conduction offset": {"bar": "missed, with a mean error in a change of 0.70 eV, against a bar of 0.35 and 1.42 for predicting no change", "least_change_taken_as_resolved": "0.95 eV"}}}, "no_result": "The band edges of bulk SbTe couldn't be calculated, so no DFT was run on the interface. The electrons did not reach self-consistency.", "run_times": ["structure search with the learned potential PET-MAD and D3 (180 atoms): 255 s on 16 vCPUs (AMD EPYC).", "r²SCAN+rVV10 potentials and edges of a bulk crystal in our DFT code, 2 runs (8 to 12 atoms): 6 s each on 16 vCPUs (AMD EPYC).", "HSE06 band edges of a bulk crystal in our DFT code, 2 runs (8 to 12 atoms): 34 to 38 s each on 16 vCPUs (AMD EPYC, Intel Xeon)."]}